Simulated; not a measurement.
{"film": "amorphous InGaZnO₄ of low density (5.24 g/cm³)", "defect": "an oxygen vacancy", "series": "Oxygen vacancies in amorphous InGaZnO₄ of low density (5.24 g/cm³), from site to site", "method": "Plane-wave PAW DFT in our DFT code, at the one k-point (¼, ¼, ¼) and at the film's own fixed lattice. r²SCAN found the structures, with the middle of a smooth cutoff at 330 eV in the searches and then at 540 eV. HSE06, DD-PBE0 and HISS are single points at those structures, at 510 eV. DD-PBE0 has 1/ε∞ = 0.307 of exact exchange, by the film's calculated ε∞, and HISS is a double range-separated hybrid. An even number of electrons was relaxed without spin, and then tested for a lower magnetic state in r²SCAN, but in the hybrids only at saddles with a narrow gap. \"HSE06, relaxed\" is no single point, but has each structure converged again in HSE06. At each charge DFT relaxed starting structures about the site, and for a full shell that stayed there a learned potential proposed more. The lowest form at the site was taken, which needn't be the lowest in the cell. Where hops were searched, it then settled, step by step, into any lower minimum that it reaches with its electrons kept, either over less than 0.2 eV or, if that minimum is no hop away, by a way no higher than its lowest hop. Values are for the settled form unless they say otherwise. A vacancy lies at that O site of the perfect film which is left over when all O are matched to those by the least movement, so it can move while trapped electrons stay on some of the same metals. An ionised one often settles at another site, and its main level then includes that move. Annealing, which wasn't done, would let an ionised one find lower sites and the glass close up further about it, and so raise its levels. A hop moves an O or H by over 1.5 Å to another site, or changes what an H is bonded to. It keeps any trapped electrons at every minimum and saddle on its way, and in r²SCAN has a barrier back of at least 0.15 eV. Its barrier is r²SCAN's highest saddle over the start, with no zero-point energy or correction for images. Where it has several, those within 0.1 eV of that one were tested too, and some lower ones, as where its prefactor is large. Its rate adds the waiting time over any of them that lengthens the wait by a quarter or more in some method. An untested one may still be the slowest. A rate is along that one way, and counts no time in any minimum but the start. A hop's end may fall further. A single hop may be undone, so these aren't the activation energies of diffusion. Climbing-image nudged elastic bands (NEBs) ran towards the likeliest neighbouring minima. A saddle was sought at each hump, and any that converged was relaxed down both sides, until saddles, or NEBs with no hump, joined the two ends, or a few rounds had run. The lowest hops found are given, with each sort of end in turn. Rates are from harmonic transition-state theory with quantum modes and no thermal expansion, times Skodje and Truhlar's tunnelling factor for a parabolic barrier. A prefactor is one saddle's rate divided by exp(−barrier/kT), so it includes the zero-point energy, which the barrier leaves out. Every method's rate has r²SCAN's prefactor, in which any other mode within 15 cm⁻¹ of zero counts as 15. The modes are the whole cell's, at the lower cutoff. Structures and charges are r²SCAN's. In, Ga and Zn count as bonded to O within 2.65, 2.35 and 2.5 Å, and to H within 2.45, 2.2 and 2.25. A bond to O is broken or made if it passes that by 0.15 Å on both sides. Coordinates are in Å from the O, the vacant site, the H or the middle of two H.", "film's_making": "The film is modelled by 8 cubic, periodic and stoichiometric cells of 168 atoms, with no surface and no hydrogen of their own. A learned potential cooled each from a melt, at 10 K/ps from 1,900 to 700 K, in a swollen box that it then released, which left it less dense, with wider voids. r²SCAN relaxed the cells to zero pressure, though a cube keeps a shear stress of about 1 GPa, and aged them: it put a vacancy (neutral, and +2) or a proton at each O, or a hydride beside each metal atom, relaxed, undid that and relaxed again, and kept any form that was over 0.04 eV lower with no O–O or metal–metal bond. A wider search can still find lower ones. A sputtered or ALD film isn't made so, and its structure may differ.", "known_errors": "At 34 sites r²SCAN's search was repeated with twice the effort and another seed. Of their 50 lowest barriers, 37 stayed within 0.05 eV. The rest moved by a median of 24%, and three several-fold, mostly as the defect began in another form. At the full cutoff and with opposite finite differences, 12 hops' r²SCAN prefactors moved by 0.08 of a decade (root mean square; 20%), but the harmonic approximation itself wasn't tested. Converged again in cells eight times as large, in r²SCAN at the lower cutoff, 61 barriers moved by 0.10 eV (root mean square; 12% of their mean), and most where the defect rearranges the film widely. Nine more had saddles whose filled level lay over r²SCAN's conduction edge or within 0.3 eV of it, and at least four of those ionised. Even with their electrons kept at the defect, the nine fell by 25% on average (17% in HSE06 at those structures), and two by over 75%. At the same structures, 31 r²SCAN barriers differed in VASP by 0.05 eV (root mean square; 6%). Against the RPA at the same structures, 36 barriers of defects with H were on average 12% lower in r²SCAN, and 7 to 8% in HSE06 and DD-PBE0, while HISS's scattered by 12%. For 24 of bare vacancies, the root mean square difference was 5% in HSE06 and DD-PBE0, 10% in r²SCAN and 14% in HISS. ", "lab_check": "We found no measured barrier or rate that is known to be this defect's, so these values are unchecked. Models of films' anneals and transistors' drift that were built on like calculations have missed their tests against measurements.", "cell": {"atoms": "In24 Ga24 Zn24 O96", "side_Å": 13.5, "film's_density_g/cm³": 5.24}, "site": "cell 4, site 157 (GaZn3), an O that was chosen at random, apart from its cell's others", "charges": [{"charge": "+2", "start": {"vacant_O_site_in_the_perfect_film": {"its_metals_(and_how_many_O_each_has)": "Ga at 1.83 Å (4 O), Zn at 2.06 Å (4 O), Zn at 2.07 Å (4 O), Zn at 2.15 Å (4 O)", "Bader_charge_e": -1.3, "electron's_potential_energy_over_the_mean_at_O_eV": -0.49}}, "search": "21 relaxations at neighbouring places, 67 NEBs and 77 saddles", "hops": [{"hop": "the vacancy moves", "saddles_on_the_way": 2, "film's_change": {"furthest_move": "O by 2.14 Å", "move_over_0.5_Å": "18 O, 7 Zn, 3 In and 1 Ga", "bonds_broken": "2 In–O, 1 Ga–O and 6 Zn–O", "bonds_made": "2 In–O, 2 Ga–O and 6 Zn–O"}, "saddle": {"its_unstable_mode_moves_most": "O", "moving_O's_metals": "Ga at 1.79 Å (4 O), Zn at 1.91 Å (3 O)", "atoms_within_3.5_Å_of_the_moving_O_xyz": "O 0.00 0.00 0.00; Ga 1.42 -1.08 -0.19; Zn -1.29 -0.43 1.34; In 0.38 0.19 -2.81; O 1.30 -1.53 -2.08; O 2.98 -0.36 0.37; Zn 0.97 2.76 1.22; O 1.45 -2.95 0.14; O -1.23 -2.15 2.19; O -2.73 0.67 1.77; O 2.05 1.35 -2.26", "imaginary_wavenumber_cm⁻¹": 76}, "end": {"metals_about_the_emptied_site": "InGaZn"}, "end_over_the_start_eV": {"r²SCAN": -0.35, "HSE06": -0.6, "DD-PBE0": -0.7, "HISS": -0.9, "HSE06, relaxed": -0.61}, "barrier_eV": {"r²SCAN": 1.25, "HSE06": 1.07, "DD-PBE0": 1.05, "HISS": 0.97, "HSE06, relaxed": 1.08}, "barrier's_range_across_methods": {"eV": 0.28, "percent_of_their_mean": 26}, "zero-point_change_eV": 0.05, "other_saddles_that_slow_it": [{"over_r²SCAN's_highest_eV": {"r²SCAN": -0.14, "HSE06": -0.04, "DD-PBE0": -0.04, "HISS": -0.04}, "imaginary_wavenumber_cm⁻¹": 65, "zero-point_change_eV": 0.04, "prefactor_THz": {"100 °C": 4.3, "250 °C": 5.6, "400 °C": 6.3}}], "rates": {"100 °C": {"prefactor_THz": 6.3, "log10_of_the_rate_per_second": {"r²SCAN": -4.1, "HSE06": -1.9, "DD-PBE0": -1.5, "HISS": -0.4, "HSE06, relaxed": -1.9}, "range_in_decades": 3.7}, "250 °C": {"prefactor_THz": 8.9, "log10_of_the_rate_per_second": {"r²SCAN": 0.9, "HSE06": 2.4, "DD-PBE0": 2.6, "HISS": 3.4, "HSE06, relaxed": 2.3}, "range_in_decades": 2.6}, "400 °C": {"prefactor_THz": 10.0, "log10_of_the_rate_per_second": {"r²SCAN": 3.6, "HSE06": 4.7, "DD-PBE0": 4.9, "HISS": 5.5, "HSE06, relaxed": 4.7}, "range_in_decades": 1.9}}, "notes": ["Its rates count the other saddle given too, while the barrier and the prefactor beside them are those of r²SCAN's highest alone. A height over it is from single points at both saddles, as the search left them, with spin tested only at a narrow gap. Relaxed HSE06 takes HSE06's."]}, {"hop": "the vacancy moves", "saddles_on_the_way": 2, "at_the_highest": "a rearrangement on the way", "film's_change": {"furthest_move": "O by 2.21 Å", "move_over_0.5_Å": "12 O, 5 Zn, 1 In and 1 Ga", "bonds_broken": "2 In–O, 1 Ga–O and 5 Zn–O", "bonds_made": "1 Ga–O and 6 Zn–O"}, "saddle": {"its_unstable_mode_moves_most": "Zn", "moving_O's_metals": "Zn at 1.80 Å (2 O), Zn at 2.03 Å (4 O), In at 2.20 Å (5 O), Ga at 2.26 Å (5 O)", "atoms_within_3.5_Å_of_the_moving_O_xyz": "O 0.00 0.00 0.00; Zn -0.39 1.69 -0.48; Zn 1.61 -1.14 -0.49; In 0.54 0.02 2.13; Ga -1.25 -1.82 0.50; O 0.13 -2.42 -0.62; O 2.21 -0.96 1.37; O -1.06 -1.32 2.26; O 0.57 2.14 1.81; O -2.99 -1.37 0.04; O -1.51 3.08 -0.48; O 2.59 -0.81 -2.17", "imaginary_wavenumber_cm⁻¹": 65}, "end": {"metals_about_the_emptied_site": "InGa2"}, "end_over_the_start_eV": {"r²SCAN": 0.85, "HSE06": 0.74, "DD-PBE0": 0.68, "HISS": 0.57, "HSE06, relaxed": 0.73}, "barrier_eV": {"r²SCAN": 1.39, "HSE06": 1.31, "DD-PBE0": 1.29, "HISS": 1.23, "HSE06, relaxed": 1.31}, "barrier's_range_across_methods": {"eV": 0.16, "percent_of_their_mean": 12}, "zero-point_change_eV": 0.05, "rates": {"100 °C": {"prefactor_THz": 3.8, "log10_of_the_rate_per_second": {"r²SCAN": -6.2, "HSE06": -5.1, "DD-PBE0": -4.8, "HISS": -4.1, "HSE06, relaxed": -5.1}, "range_in_decades": 2.1}, "250 °C": {"prefactor_THz": 5.3, "log10_of_the_rate_per_second": {"r²SCAN": -0.6, "HSE06": 0.1, "DD-PBE0": 0.3, "HISS": 0.9, "HSE06, relaxed": 0.1}, "range_in_decades": 1.5}, "400 °C": {"prefactor_THz": 6.1, "log10_of_the_rate_per_second": {"r²SCAN": 2.4, "HSE06": 3.0, "DD-PBE0": 3.2, "HISS": 3.6, "HSE06, relaxed": 3.0}, "range_in_decades": 1.2}}}, {"hop": "the vacancy moves", "saddles_on_the_way": 6, "film's_change": {"furthest_move": "O by 1.96 Å", "move_over_0.5_Å": "19 O, 7 Zn, 1 In and 1 Ga", "bonds_broken": "4 In–O, 1 Ga–O and 7 Zn–O", "bonds_made": "1 In–O, 2 Ga–O and 8 Zn–O"}, "saddle": {"its_unstable_mode_moves_most": "O", "moving_O's_metals": "Zn at 1.77 Å (3 O), Zn at 1.95 Å (4 O), In at 2.20 Å (5 O)", "atoms_within_3.5_Å_of_the_moving_O_xyz": "O 0.00 0.00 0.00; Zn -0.91 1.52 -0.06; Zn 1.04 -1.62 -0.29; In 0.00 -0.32 2.18; O -0.01 1.87 1.93; O 1.61 -1.48 1.58; O -0.53 -2.71 -0.46; Ga 1.92 0.58 -2.18; O 1.93 -1.22 -1.99; Ga -1.91 -2.35 0.71; O -1.63 -1.66 2.37; O 0.67 1.28 -3.17", "imaginary_wavenumber_cm⁻¹": 101}, "end": {"metals_about_the_emptied_site": "InGaZn2"}, "end_over_the_start_eV": {"r²SCAN": 0.44, "HSE06": 0.3, "DD-PBE0": 0.27, "HISS": 0.2, "HSE06, relaxed": 0.29}, "barrier_eV": {"r²SCAN": 2.14, "HSE06": 2.11, "DD-PBE0": 2.09, "HISS": 2.03, "HSE06, relaxed": 2.11}, "barrier's_range_across_methods": {"eV": 0.11, "percent_of_their_mean": 5}, "zero-point_change_eV": 0.05, "other_saddles_that_slow_it": [{"over_r²SCAN's_highest_eV": {"r²SCAN": -0.19, "HSE06": -0.15, "DD-PBE0": -0.13, "HISS": 0.01}, "imaginary_wavenumber_cm⁻¹": 71, "zero-point_change_eV": 0.01, "prefactor_THz": {"100 °C": 8.2, "250 °C": 9.6, "400 °C": 10.0}}], "rates": {"100 °C": {"prefactor_THz": 7.5, "log10_of_the_rate_per_second": {"r²SCAN": -16.1, "HSE06": -15.6, "DD-PBE0": -15.3, "HISS": -14.9, "HSE06, relaxed": -15.6}, "range_in_decades": 1.2}, "250 °C": {"prefactor_THz": 12.0, "log10_of_the_rate_per_second": {"r²SCAN": -7.6, "HSE06": -7.3, "DD-PBE0": -7.1, "HISS": -6.9, "HSE06, relaxed": -7.3}, "range_in_decades": 0.7}, "400 °C": {"prefactor_THz": 14.0, "log10_of_the_rate_per_second": {"r²SCAN": -2.9, "HSE06": -2.7, "DD-PBE0": -2.5, "HISS": -2.5, "HSE06, relaxed": -2.7}, "range_in_decades": 0.5}}, "notes": ["Its rates count the other saddle given too, while the barrier and the prefactor beside them are those of r²SCAN's highest alone. A height over it is from single points at both saddles, as the search left them, with spin tested only at a narrow gap. Relaxed HSE06 takes HSE06's."]}]}, {"charge": "0", "start": {"vacant_O_site_in_the_perfect_film": {"its_metals_(and_how_many_O_each_has)": "Ga at 1.83 Å (4 O), Zn at 2.06 Å (4 O), Zn at 2.07 Å (4 O), Zn at 2.15 Å (4 O)", "Bader_charge_e": -1.3, "electron's_potential_energy_over_the_mean_at_O_eV": -0.49}, "trapped_electrons": {"of_the_highest_filled_level": "Ga with 3 O has 23% (and gains 0.82 e), Zn with 3 O has 17% (and gains 0.37 e)", "closest_of_those_metals": "Ga–Zn at 2.51 Å, against 3.24 in the perfect film"}}, "search": "12 relaxations at neighbouring places, 13 NEBs and 13 saddles", "ionising": "It can give electrons to the conduction band. In r²SCAN the lowest such way found has its top 1.16 eV over the start. That is only an upper bound, and has no rate, since the band lies well over its true edge at this k-point. That way is lower than any hop that was found at this charge, so in r²SCAN it would probably ionise first.", "hops": [{"hop": "the vacancy moves", "saddles_on_the_way": 2, "film's_change": {"furthest_move": "O by 2.64 Å", "move_over_0.5_Å": "1 O, 1 In, 1 Ga and 1 Zn", "bonds_broken": "2 In–O", "bonds_made": "3 Zn–O"}, "saddle": {"its_unstable_mode_moves_most": "O", "moving_O's_metals": "Ga at 1.81 Å (3 O), Zn at 2.09 Å (4 O), Zn at 2.18 Å (4 O), In at 2.50 Å (5 O)", "atoms_within_3.5_Å_of_the_moving_O_xyz": "O 0.00 0.00 0.00; Ga -0.98 -1.31 -0.78; Zn -0.23 2.07 -0.05; Zn -0.22 0.20 2.16; In 1.96 0.52 -1.46; O 1.33 2.41 -1.10; O -0.34 2.29 1.92; O -0.32 -3.05 -0.58; O -1.14 -1.72 -2.56; O 1.45 0.57 2.89; Zn -2.93 -1.02 1.21; O -1.79 -0.69 2.88; O 0.73 0.72 -3.34", "imaginary_wavenumber_cm⁻¹": 197}, "end": {"trapped_electrons": {"of_the_highest_filled_level": "In with 4 O has 18% (and gains 0.59 e), Ga with 3 O has 17% (and gains 0.58 e)", "closest_of_those_metals": "In–Ga at 2.60 Å, against 3.27 in the perfect film"}, "metals_about_the_emptied_site": "In2Ga"}, "end_over_the_start_eV": {"r²SCAN": -0.45, "HSE06": -0.55, "DD-PBE0": -0.54, "HISS": -0.5, "HSE06, relaxed": -0.55}, "barrier_eV": {"r²SCAN": 1.29, "HSE06": 1.46, "DD-PBE0": 1.56, "HISS": 1.71, "HSE06, relaxed": 1.47}, "barrier's_range_across_methods": {"eV": 0.42, "percent_of_their_mean": 28}, "zero-point_change_eV": -0.07, "rates": {"100 °C": {"prefactor_THz": 120.0, "log10_of_the_rate_per_second": {"r²SCAN": -3.3, "HSE06": -5.6, "DD-PBE0": -7.0, "HISS": -9.0, "HSE06, relaxed": -5.7}, "range_in_decades": 5.7}, "250 °C": {"prefactor_THz": 94.0, "log10_of_the_rate_per_second": {"r²SCAN": 1.6, "HSE06": -0.1, "DD-PBE0": -1.0, "HISS": -2.5, "HSE06, relaxed": -0.1}, "range_in_decades": 4.1}, "400 °C": {"prefactor_THz": 86.0, "log10_of_the_rate_per_second": {"r²SCAN": 4.3, "HSE06": 3.0, "DD-PBE0": 2.3, "HISS": 1.2, "HSE06, relaxed": 3.0}, "range_in_decades": 3.1}}, "notes": ["At the saddle, in r²SCAN, HSE06, DD-PBE0, HISS and relaxed HSE06, two electrons are unpaired, though the structure was found without spin."]}]}], "note_on_the_runs": "A run of rough relaxations has up to four, with the time of all and the steps of the longest.", "run_times": ["rough r²SCAN relaxations of a search, in our DFT code, 9 runs (167 atoms): 303 to 592 s each on 8 vCPUs (AMD EPYC).", "rough r²SCAN bands, with their saddles and descents, in our DFT code, 80 runs (167 atoms): 314 to 1,989 s each on 8 vCPUs (AMD EPYC, Intel Xeon).", "r²SCAN saddle search and single point, in our DFT code, 5 runs (167 atoms): 281 to 1,039 s each on 8 vCPUs (AMD EPYC).", "single points in HSE06, DD-PBE0, HISS, with the search for lower states, in our DFT code, 8 runs (167 atoms): 38 to 165 s each on one H200.", "HSE06 saddle search and single point, in our DFT code, 4 runs (167 atoms): 29 to 92 s each on one H200.", "r²SCAN relaxation and single point, in our DFT code, 4 runs (167 atoms): 278 to 506 s each on 8 vCPUs (AMD EPYC).", "HSE06 relaxation and single point, in our DFT code, 4 runs (167 atoms): 24 to 33 s each on one H200.", "the whole cell's rough r²SCAN force constants, by finite differences, in our DFT code, 5 runs (167 atoms): 160 to 183 s each on one H200.", "the whole cell's rough r²SCAN force constants, by finite differences, in our DFT code, 3 runs (167 atoms): 175 to 202 s each on one H100.", "single points in r²SCAN, HSE06, DD-PBE0, HISS, with the search for lower states, in our DFT code, 4 runs (167 atoms): 41 to 51 s each on one H100."]}